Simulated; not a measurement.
{"material": "P4₂/mbc PdSe(001) on Fm-3m LiCl(100)", "family": "junctions of semiconductors and insulators", "design": {"substrate": "LiCl", "film": "PdSe", "fit": 1}, "method": "One abrupt interface between two stoichiometric slabs in vacuum, at 0 K, with the film strained to the substrate. Indices are on the axes of each space group's standard setting. Each crystal was relaxed beforehand in r²SCAN+rVV10 in VASP. The learned potential PET-MAD ranked its faces and endings, and with D3 chose the arrangement, and but for magnetic metals and some other magnets set the film's thinning and inner displacements and each slab's far face, which DFT holds as they are. r²SCAN+rVV10 in our DFT code (PAW, 480 eV, dipole correction) relaxed up to 6 Å on each side of the interface, and the same atoms of each slab alone, for up to three pairs of endings. The values are those of the pair with the highest work of separation less the cost of its two cuts, which is the potential's less what the bare slabs gain in DFT. Band edges are those of the unstrained bulk crystals in HSE06, plus any spin–orbit shift from r²SCAN in VASP, lined up by the atoms' potentials in each slab's middle, and followed to the interface along any field there.", "check_against_measurements": {"summary": "The valence offsets were compared with published measurements on 103 pairs, whatever face was measured, and the conduction offsets on 40, many of them derived from measured gaps. They were 0.91 and 0.93 eV off (root mean square). Half of the valence offsets were within 0.38 eV, but 19 missed by over 1 eV, and the worst by 3.9 eV. Sorted afterwards, those with a face that is said to be made neutral by a partly filled plane, or with a warning of a field, did no better than predicting no change, and those with a gap of over 6 eV were about 1.2 eV off. The work and the dipole are unchecked. About a fifth of the library was added after this comparison: most of its magnets, ordered alloys and semimetals, every crystal of over 24 atoms, and those with Pr, Nd or a noble gas.", "properties": {"valence offset": {"bar": "missed, with a mean error in a change of 0.92 eV, against a bar of 0.35 and 1.76 for predicting no change", "least_change_taken_as_resolved": "0.95 eV"}, "conduction offset": {"bar": "missed, with a mean error in a change of 0.70 eV, against a bar of 0.35 and 1.42 for predicting no change", "least_change_taken_as_resolved": "0.95 eV"}}}, "known_limit": "Our DFT code often warns that a k-mesh, which is shifted off Γ, lacks the crystal's symmetry. For 107 bulk crystals with that warning, the HSE06 gaps were within 0.1 eV of VASP's. Its effect on the slabs is untested.", "warnings": ["Only those faces of PdSe that have small cells were tried, so it may have one of lower energy.", "Nothing tests how far the two crystals would react in time, or whether this interface could be grown. Other faces, endings or oxygen contents can give very different values."], "caution": "Some of these results are doubtful; see the notes after them.", "substrate": {"formula": "LiCl", "space_group": "Fm-3m", "lattice_lengths_A": [5.083, 5.083, 5.083], "face": "(100)", "cells_in_the_ending": 1, "outer_planes_before_relaxing": "LiCl, LiCl at 2.5 Å", "on_the_relaxed_bare_face": "each element's outermost atom lies at a depth of 0.0 Å for Cl and 0.2 Å for Li", "hse06_gap_eV": 7.89, "r2scan_rvv10_gap_without_spin_orbit_coupling_eV": 7.33, "spin_orbit_coupling_included": false, "bare_ionisation_energy_eV": 7.85, "bare_electron_affinity_eV": -0.04}, "film": {"formula": "PdSe", "space_group": "P4_2/mbc", "lattice_lengths_A": [11.649, 11.649, 7.026], "face": "(001)", "cells_in_the_ending": 1, "outer_planes_before_relaxing": "Pd₄, Pd₄Se₈ at 1.7 Å, Se₄ at 1.9 Å (the cut goes through a plane of Pd₈, and leaves it partly filled, with Pd₄)", "on_the_relaxed_bare_face": "each element's outermost atom lies at a depth of 0.0 Å for Pd and 1.2 Å for Se", "note": "The lattice lengths are the unstrained crystal's, and the bare levels the strained film's.", "hse06_gap_eV": 0.91, "r2scan_rvv10_gap_without_spin_orbit_coupling_eV": 0.36, "spin_orbit_coupling_included": true, "bare_ionisation_energy_eV": 5.51, "bare_electron_affinity_eV": 4.6}, "fit": "1 cell of PdSe(001) on 10 of LiCl(100), with [010] along [01-2], in 129.2 Å² and 328 atoms; the film is strained by −2.4% and −2.4% in the plane and +3.1% along its normal", "values": {"valence_offset_eV": 2.97, "conduction_offset_eV": -4.02, "work_of_separation_J_per_m2": 0.52, "shortest_distance_across_A": 2.45, "interface_dipole_eV": 0.63, "alignment": "straddling (type I), with the lower conduction edge in PdSe and the higher valence edge in PdSe"}, "standard_errors": {}, "definitions": {"valence_offset_eV": "The film's valence edge less the substrate's.", "conduction_offset_eV": "The film's conduction edge less the substrate's.", "work_of_separation_J_per_m2": "The energy to part the interface into two relaxed slabs, with the film still strained.", "shortest_distance_across_A": "The shortest distance between an atom of the substrate and one of the film.", "interface_dipole_eV": "How far joining raises the film's levels against the substrate's, from where a common vacuum level puts them."}, "search": ["the learned potential PET-MAD, with D3's dispersion, relaxed 32 placings, and has a work of separation of 0.60 J/m² for this one", "LiCl ends, before relaxing and in one cell of its face, in LiCl, LiCl at 2.5 Å", "PdSe ends, before relaxing and in one cell of its face, in Pd₄, Pd₄Se₈ at 1.7 Å, Se₄ at 1.9 Å (the cut goes through a plane of Pd₈, and leaves it partly filled, with Pd₄)"], "other_endings": [], "bonding": "shortest distance across 2.45 Å (Pd–Cl, the film's atom first); contacts within 1.17 times their covalent radii and 0.7 Å of both atoms' shortest: Pd–Cl 5.4 per nm² at 2.45–2.77 Å, Se–Li 1.5 per nm² at 2.68–2.70 Å, Pd–Li 6.2 per nm² at 2.72–3.07 Å", "structure": {"cell_A": [[3.594, 10.782, 0.0], [-10.782, 3.594, 0.0], [0.0, 0.0, 57.6]], "symbols": "Li Cl Li Cl Li Cl Li Cl Li Cl Li Cl Li Cl Li Cl Li Cl Li Cl Li Cl Li Cl Li Cl Li Cl Li Cl Li Cl Li Cl Li Cl Li Cl Li Cl Li Cl Li Cl Li Cl Li Cl Li Cl Li Cl Li Cl Li Cl Li Cl Li Cl Li Cl Li Cl Li Cl Li Cl Li Cl Li Cl Li Cl Li Cl Li Cl Li Cl Li Cl Li Cl Li Cl Li Cl Li Cl Li Cl Li Cl Li Cl Li Cl Li Cl Li Cl Li Cl Li Cl Li Cl Li Cl Li Cl Li Cl Li Cl Li Cl Li Cl Li Cl Li Cl Li Cl Li Cl Li Cl Li Cl Li Cl Li Cl Li Cl Li Cl Li Cl Li Cl Li Cl Li Cl Li Cl Li Cl Li Cl Li Cl Li Cl Li Cl Pd Pd Pd Pd Se Se Se Se Pd Pd Pd Pd Se Se Se Se Se Se Se Se Pd Pd Pd Pd Pd Pd Pd Pd Se Se Se Se Pd Pd Pd Pd Se Se Se Se Se Se Se Se Pd Pd Pd Pd Pd Pd Pd Pd Se Se Se Se Pd Pd Pd Pd Se Se Se Se Se Se Se Se Pd Pd Pd Pd Pd Pd Pd Pd Se Se Se Se Pd Pd Pd Pd Se Se Se Se Se Se Se Se Pd Pd Pd Pd Pd Pd Pd Pd Se Se Se Se Pd Pd Pd Pd Se Se Se Se Se Se Se Se Pd Pd Pd Pd Pd Pd Pd Pd Se Se Se Se Pd Pd Pd Pd Se Se Se Se Se Se Se Se Pd Pd Pd Pd Pd Pd Pd Pd Se Se Se Se Pd Pd Pd Pd Se Se Se Se Se Se Se Se Pd Pd Pd Pd", "substrate_atoms": 160, "positions_from_the_learned_potential_A": [[-5.39, 5.39, 6.74], [-7.18, 3.59, 6.57], [-7.18, 3.6, 9.11], [-5.39, 5.39, 9.18], [-5.39, 5.39, 11.69], [-7.19, 3.59, 11.69], [-7.19, 3.59, 14.24], [-5.39, 5.39, 14.24], [-5.39, 5.39, 16.78], [-7.19, 3.59, 16.78], [-7.19, 3.59, 19.32], [-5.39, 5.39, 19.32], [-5.34, 5.39, 21.75], [-7.18, 3.6, 21.8], [-7.24, 3.63, 24.09], [-5.4, 5.37, 24.34], [-5.39, 8.99, 6.74], [-7.18, 7.19, 6.57], [-7.18, 7.19, 9.11], [-5.39, 8.98, 9.18], [-5.39, 8.98, 11.69], [-7.19, 7.19, 11.69], [-7.19, 7.19, 14.24], [-5.39, 8.98, 14.24], [-5.39, 8.98, 16.78], [-7.19, 7.19, 16.78], [-7.19, 7.19, 19.32], [-5.39, 8.98, 19.32], [-5.41, 8.99, 21.77], [-7.2, 7.17, 21.82], [-7.2, 7.11, 24.12], [-5.59, 8.94, 24.62], [-5.39, 12.58, 6.74], [-7.18, 10.78, 6.57], [-7.18, 10.79, 9.11], [-5.39, 12.58, 9.18], [-5.39, 12.58, 11.69], [-7.19, 10.78, 11.69], [-7.19, 10.78, 14.24], [-5.39, 12.58, 14.24], [-5.39, 12.58, 16.78], [-7.19, 10.78, 16.78], [-7.19, 10.78, 19.32], [-5.39, 12.58, 19.32], [-5.41, 12.6, 21.79], [-7.16, 10.78, 21.9], [-7.2, 10.92, 24.34], [-5.24, 12.58, 24.48], [-1.79, 5.39, 6.74], [-3.59, 3.59, 6.57], [-3.58, 3.6, 9.11], [-1.8, 5.39, 9.18], [-1.8, 5.39, 11.69], [-3.59, 3.59, 11.69], [-3.59, 3.59, 14.24], [-1.8, 5.39, 14.24], [-1.8, 5.39, 16.78], [-3.59, 3.59, 16.78], [-3.59, 3.59, 19.32], [-1.8, 5.39, 19.32], [-1.8, 5.4, 21.89], [-3.59, 3.6, 21.9], [-3.43, 3.6, 24.47], [-1.81, 5.43, 24.44], [-1.79, 8.99, 6.74], [-3.59, 7.19, 6.57], [-3.58, 7.19, 9.11], [-1.8, 8.98, 9.18], [-1.8, 8.98, 11.69], [-3.59, 7.19, 11.69], [-3.59, 7.19, 14.24], [-1.8, 8.98, 14.24], [-1.8, 8.98, 16.78], [-3.59, 7.19, 16.78], [-3.59, 7.19, 19.32], [-1.8, 8.98, 19.32], [-1.79, 8.99, 21.82], [-3.63, 7.23, 21.94], [-3.55, 7.16, 24.44], [-1.84, 9.01, 24.47], [-5.39, 1.8, 6.74], [-3.59, 10.78, 6.57], [-3.58, 10.79, 9.11], [-1.8, 12.58, 9.18], [-5.39, 1.8, 11.69], [-3.59, 10.78, 11.69], [-3.59, 10.78, 14.24], [-5.39, 1.8, 14.24], [-5.39, 1.8, 16.78], [-3.59, 10.78, 16.78], [-3.59, 10.78, 19.32], [-5.39, 1.8, 19.32], [-5.35, 1.81, 21.78], [-3.61, 10.77, 21.92], [-3.71, 10.62, 24.34], [-5.31, 1.87, 24.43], [-8.98, 5.39, 6.74], [-7.18, 14.37, 6.57], [-10.77, 3.6, 9.11], [-8.98, 5.39, 9.18], [-8.98, 5.39, 11.69], [0.0, 0.0, 11.69], [0.0, 0.0, 14.24], [-8.98, 5.39, 14.24], [-8.98, 5.39, 16.78], [0.0, 0.0, 16.78], [0.0, 0.0, 19.32], [-8.98, 5.39, 19.32], [-9.05, 5.36, 21.75], [-10.74, 3.58, 21.88], [3.46, 10.81, 25.09], [-8.89, 5.37, 24.62], [-8.98, 8.99, 6.74], [0.0, 3.59, 6.57], [0.01, 3.6, 9.11], [-8.98, 8.98, 9.18], [1.8, 5.39, 11.69], [-0.0, 3.59, 11.69], [-0.0, 3.59, 14.24], [1.8, 5.39, 14.24], [1.8, 5.39, 16.78], [-0.0, 3.59, 16.78], [-0.0, 3.59, 19.32], [1.8, 5.39, 19.32], [1.77, 5.41, 21.75], [0.02, 3.59, 21.9], [-0.12, 3.63, 24.41], [1.71, 5.41, 24.3], [1.8, 8.99, 6.74], [0.0, 7.19, 6.57], [0.01, 7.19, 9.11], [1.8, 8.98, 9.18], [1.8, 8.98, 11.69], [-0.0, 7.19, 11.69], [-0.0, 7.19, 14.24], [1.8, 8.98, 14.24], [1.8, 8.98, 16.78], [-0.0, 7.19, 16.78], [-0.0, 7.19, 19.32], [1.8, 8.98, 19.32], [1.84, 9.02, 21.88], [-0.01, 7.21, 21.9], [-0.04, 7.24, 24.42], [1.83, 8.99, 24.46], [-1.79, 1.8, 6.74], [0.0, 10.78, 6.57], [0.01, 10.79, 9.11], [-1.8, 1.79, 9.18], [-1.8, 1.8, 11.69], [0.0, 10.78, 11.69], [0.0, 10.78, 14.24], [-1.8, 1.8, 14.24], [-1.8, 1.8, 16.78], [0.0, 10.78, 16.78], [0.0, 10.78, 19.32], [-1.8, 1.8, 19.32], [-1.74, 1.77, 21.86], [-0.01, 10.79, 21.89], [0.18, 10.78, 24.32], [-1.74, 1.79, 24.38], [1.38, 6.43, 51.02], [-0.75, 8.05, 51.03], [-8.29, 7.42, 50.77], [-1.86, 10.66, 50.75], [-2.02, 6.44, 49.83], [2.66, 8.06, 49.84], [-5.4, 2.09, 49.85], [-8.34, 5.21, 49.84], [0.19, 2.59, 49.62], [-4.25, 7.3, 49.58], [-3.15, 1.11, 49.63], [-5.9, 10.8, 49.57], [-6.43, 8.39, 49.61], [-2.16, 3.32, 49.82], [-3.72, 9.7, 49.59], [-0.8, 0.39, 49.83], [0.84, 4.91, 49.3], [-0.19, 9.57, 49.31], [-5.04, 13.06, 49.49], [-5.1, 5.03, 49.49], [-0.7, 6.05, 47.76], [1.36, 8.46, 47.76], [-6.89, 5.2, 47.83], [-3.24, 12.91, 47.83], [-3.42, 4.2, 47.89], [-6.71, 13.92, 47.89], [-8.06, 8.37, 47.76], [-2.07, 9.75, 47.76], [-0.21, 9.53, 46.17], [0.87, 5.0, 46.17], [-5.02, 5.13, 46.25], [-5.1, 12.99, 46.24], [-3.12, 1.06, 46.01], [-5.88, 10.71, 46.01], [0.18, 2.68, 46.01], [-4.25, 7.41, 46.01], [-3.66, 9.76, 45.98], [-0.77, 0.46, 46.04], [-6.46, 8.36, 45.99], [-2.17, 3.29, 46.03], [-8.16, 11.42, 45.79], [-1.97, 6.71, 45.79], [-8.34, 5.47, 45.82], [-5.39, 1.87, 45.82], [1.54, 6.32, 44.21], [-0.89, 8.21, 44.21], [-5.32, 3.71, 44.21], [-8.4, 3.63, 44.21], [-7.44, 7.08, 44.21], [-2.69, 11.04, 44.21], [-2.18, 4.87, 44.21], [2.84, 9.66, 44.21], [-1.95, 6.7, 42.59], [2.6, 7.83, 42.59], [-5.37, 1.87, 42.6], [-8.35, 5.48, 42.6], [0.17, 2.69, 42.4], [-4.25, 7.43, 42.4], [-3.1, 1.06, 42.4], [-5.88, 10.7, 42.4], [-6.48, 8.36, 42.4], [-2.17, 3.29, 42.39], [-3.65, 9.76, 42.4], [-0.76, 0.46, 42.4], [0.89, 4.99, 42.21], [-0.23, 9.54, 42.21], [-5.07, 12.96, 42.21], [-5.06, 5.16, 42.21], [-0.62, 6.05, 40.59], [1.28, 8.48, 40.59], [-6.9, 5.22, 40.59], [-3.23, 12.91, 40.59], [-3.45, 4.24, 40.59], [-6.67, 13.88, 40.59], [-8.06, 8.36, 40.59], [-2.06, 9.77, 40.59], [-0.23, 9.54, 38.97], [0.89, 4.99, 38.97], [-5.06, 5.16, 38.97], [-5.07, 12.96, 38.97], [-3.1, 1.06, 38.78], [-5.88, 10.7, 38.77], [0.17, 2.69, 38.78], [-4.25, 7.43, 38.78], [-3.65, 9.77, 38.77], [-0.76, 0.46, 38.78], [-6.48, 8.36, 38.78], [-2.17, 3.29, 38.78], [2.6, 7.83, 38.58], [-1.95, 6.7, 38.59], [-8.35, 5.48, 38.59], [-5.37, 1.87, 38.58], [1.54, 6.32, 36.97], [-0.89, 8.21, 36.97], [-5.32, 3.71, 36.97], [-8.4, 3.63, 36.97], [-7.44, 7.08, 36.97], [-2.69, 11.04, 36.97], [-2.18, 4.87, 36.97], [2.84, 9.66, 36.97], [-1.95, 6.7, 35.35], [2.6, 7.83, 35.35], [-5.37, 1.87, 35.35], [-8.35, 5.48, 35.35], [0.17, 2.69, 35.15], [-4.25, 7.43, 35.16], [-3.1, 1.06, 35.15], [-5.88, 10.7, 35.16], [-6.48, 8.36, 35.16], [-2.17, 3.29, 35.15], [-3.65, 9.76, 35.16], [-0.76, 0.46, 35.15], [0.89, 4.99, 34.97], [-0.23, 9.54, 34.96], [-5.07, 12.96, 34.96], [-5.06, 5.16, 34.96], [-0.62, 6.05, 33.35], [1.28, 8.48, 33.35], [-6.9, 5.22, 33.35], [-3.23, 12.91, 33.35], [-3.45, 4.24, 33.35], [-6.67, 13.88, 33.35], [-8.06, 8.36, 33.35], [-2.06, 9.77, 33.35], [-0.24, 9.52, 31.73], [0.89, 5.0, 31.73], [-5.05, 5.15, 31.75], [-5.08, 12.95, 31.77], [0.48, 11.82, 31.52], [-5.89, 10.7, 31.52], [0.15, 2.7, 31.56], [-4.22, 7.4, 31.55], [-3.66, 9.74, 31.56], [-0.76, 0.46, 31.52], [-6.44, 8.36, 31.61], [-2.2, 3.28, 31.5], [2.59, 7.87, 31.31], [-1.93, 6.64, 31.3], [-8.37, 5.47, 31.43], [-5.38, 1.86, 31.37], [1.58, 6.31, 29.71], [-0.87, 8.19, 29.73], [-5.32, 3.74, 29.76], [-8.36, 3.61, 29.83], [-7.41, 7.06, 29.86], [-2.74, 11.03, 29.78], [-2.11, 4.82, 29.63], [2.84, 9.69, 29.65], [-1.79, 6.66, 28.02], [2.58, 7.83, 28.07], [-5.38, 1.84, 28.17], [-8.27, 5.47, 28.27], [0.27, 2.71, 27.93], [-4.13, 7.32, 27.99], [-3.05, 1.03, 27.92], [-5.86, 10.74, 28.17], [-6.35, 8.35, 28.17], [-2.1, 3.31, 27.7], [-3.64, 9.71, 27.92], [-0.68, 0.47, 27.72], [0.97, 5.03, 27.66], [0.05, 9.39, 27.81], [-5.21, 13.04, 27.86], [-4.88, 5.05, 27.72], [-6.87, 5.25, 26.35], [-3.37, 12.88, 26.33], [-7.74, 8.63, 26.29], [-1.72, 10.6, 26.7]], "relaxed_positions_A": [[-5.39, 5.39, 6.74], [-7.18, 3.59, 6.57], [-7.18, 3.6, 9.11], [-5.39, 5.39, 9.18], [-5.39, 5.39, 11.69], [-7.19, 3.59, 11.69], [-7.19, 3.59, 14.24], [-5.39, 5.39, 14.24], [-5.39, 5.39, 16.78], [-7.19, 3.59, 16.78], [-7.19, 3.59, 19.32], [-5.39, 5.39, 19.32], [-5.31, 5.35, 21.8], [-7.18, 3.6, 21.79], [-7.18, 3.63, 24.1], [-5.42, 5.42, 24.34], [-5.39, 8.99, 6.74], [-7.18, 7.19, 6.57], [-7.18, 7.19, 9.11], [-5.39, 8.98, 9.18], [-5.39, 8.98, 11.69], [-7.19, 7.19, 11.69], [-7.19, 7.19, 14.24], [-5.39, 8.98, 14.24], [-5.39, 8.98, 16.78], [-7.19, 7.19, 16.78], [-7.19, 7.19, 19.32], [-5.39, 8.98, 19.32], [-5.4, 8.98, 21.85], [-7.2, 7.18, 21.78], [-7.19, 7.12, 24.1], [-5.59, 8.95, 24.59], [-5.39, 12.58, 6.74], [-7.18, 10.78, 6.57], [-7.18, 10.79, 9.11], [-5.39, 12.58, 9.18], [-5.39, 12.58, 11.69], [-7.19, 10.78, 11.69], [-7.19, 10.78, 14.24], [-5.39, 12.58, 14.24], [-5.39, 12.58, 16.78], [-7.19, 10.78, 16.78], [-7.19, 10.78, 19.32], [-5.39, 12.58, 19.32], [-5.41, 12.6, 21.86], [-7.16, 10.78, 21.88], [-7.2, 10.9, 24.36], [-5.24, 12.58, 24.47], [-1.79, 5.39, 6.74], [-3.59, 3.59, 6.57], [-3.58, 3.6, 9.11], [-1.8, 5.39, 9.18], [-1.8, 5.39, 11.69], [-3.59, 3.59, 11.69], [-3.59, 3.59, 14.24], [-1.8, 5.39, 14.24], [-1.8, 5.39, 16.78], [-3.59, 3.59, 16.78], [-3.59, 3.59, 19.32], [-1.8, 5.39, 19.32], [-1.82, 5.35, 21.96], [-3.59, 3.6, 21.8], [-3.31, 3.58, 25.29], [-1.82, 5.41, 24.45], [-1.79, 8.99, 6.74], [-3.59, 7.19, 6.57], [-3.58, 7.19, 9.11], [-1.8, 8.98, 9.18], [-1.8, 8.98, 11.69], [-3.59, 7.19, 11.69], [-3.59, 7.19, 14.24], [-1.8, 8.98, 14.24], [-1.8, 8.98, 16.78], [-3.59, 7.19, 16.78], [-3.59, 7.19, 19.32], [-1.8, 8.98, 19.32], [-1.79, 8.98, 21.88], [-3.63, 7.22, 21.91], [-3.56, 7.14, 24.52], [-1.83, 9.0, 24.43], [-5.39, 1.8, 6.74], [-3.59, 10.78, 6.57], [-3.58, 10.79, 9.11], [-1.8, 12.58, 9.18], [-5.39, 1.8, 11.69], [-3.59, 10.78, 11.69], [-3.59, 10.78, 14.24], [-5.39, 1.8, 14.24], [-5.39, 1.8, 16.78], [-3.59, 10.78, 16.78], [-3.59, 10.78, 19.32], [-5.39, 1.8, 19.32], [-5.32, 1.83, 21.85], [-3.6, 10.78, 21.91], [-3.72, 10.6, 24.39], [-5.27, 1.93, 24.46], [-8.98, 5.39, 6.74], [-7.18, 14.37, 6.57], [-10.77, 3.6, 9.11], [-8.98, 5.39, 9.18], [-8.98, 5.39, 11.69], [0.0, 0.0, 11.69], [0.0, 0.0, 14.24], [-8.98, 5.39, 14.24], [-8.98, 5.39, 16.78], [0.0, 0.0, 16.78], [0.0, 0.0, 19.32], [-8.98, 5.39, 19.32], [-9.07, 5.37, 21.84], [-10.75, 3.58, 21.85], [3.46, 10.8, 25.08], [-8.88, 5.38, 24.58], [-8.98, 8.99, 6.74], [0.0, 3.59, 6.57], [0.01, 3.6, 9.11], [-8.98, 8.98, 9.18], [1.8, 5.39, 11.69], [0.0, 3.59, 11.69], [0.0, 3.59, 14.24], [1.8, 5.39, 14.24], [1.8, 5.39, 16.78], [0.0, 3.59, 16.78], [0.0, 3.59, 19.32], [1.8, 5.39, 19.32], [1.75, 5.4, 21.79], [0.02, 3.59, 21.87], [-0.08, 3.61, 24.58], [1.72, 5.39, 24.28], [1.8, 8.99, 6.74], [0.0, 7.19, 6.57], [0.01, 7.19, 9.11], [1.8, 8.98, 9.18], [1.8, 8.98, 11.69], [0.0, 7.19, 11.69], [0.0, 7.19, 14.24], [1.8, 8.98, 14.24], [1.8, 8.98, 16.78], [0.0, 7.19, 16.78], [0.0, 7.19, 19.32], [1.8, 8.98, 19.32], [1.83, 9.02, 21.93], [-0.01, 7.2, 21.88], [-0.05, 7.21, 24.5], [1.83, 8.98, 24.44], [-1.79, 1.8, 6.74], [0.0, 10.78, 6.57], [0.01, 10.79, 9.11], [-1.8, 1.79, 9.18], [-1.8, 1.8, 11.69], [0.0, 10.78, 11.69], [0.0, 10.78, 14.24], [-1.8, 1.8, 14.24], [-1.8, 1.8, 16.78], [0.0, 10.78, 16.78], [0.0, 10.78, 19.32], [-1.8, 1.8, 19.32], [-1.77, 1.83, 21.92], [-0.0, 10.79, 21.87], [0.18, 10.81, 24.33], [-1.73, 1.79, 24.39], [1.35, 6.41, 51.02], [-0.78, 8.03, 51.03], [-8.32, 7.4, 50.76], [-1.9, 10.64, 50.75], [-2.05, 6.41, 49.83], [2.63, 8.04, 49.84], [-5.43, 2.07, 49.85], [-8.37, 5.19, 49.84], [0.16, 2.57, 49.62], [-4.28, 7.27, 49.58], [-3.18, 1.09, 49.63], [-5.94, 10.77, 49.56], [-6.46, 8.36, 49.61], [-2.19, 3.3, 49.82], [-3.75, 9.68, 49.59], [-0.83, 0.37, 49.83], [0.8, 4.89, 49.3], [-0.22, 9.55, 49.31], [-5.07, 13.03, 49.49], [-5.13, 5.01, 49.49], [-0.73, 6.03, 47.76], [1.33, 8.44, 47.76], [-6.93, 5.18, 47.83], [-3.27, 12.89, 47.83], [-3.45, 4.18, 47.89], [-6.74, 13.9, 47.89], [-8.09, 8.35, 47.76], [-2.1, 9.73, 47.76], [-0.24, 9.5, 46.17], [0.84, 4.98, 46.17], [-5.05, 5.1, 46.24], [-5.13, 12.97, 46.24], [-3.15, 1.04, 46.0], [-5.91, 10.69, 46.01], [0.14, 2.66, 46.01], [-4.28, 7.39, 46.01], [-3.69, 9.74, 45.98], [-0.8, 0.44, 46.04], [-6.49, 8.34, 45.98], [-2.2, 3.27, 46.03], [-8.19, 11.39, 45.79], [-2.0, 6.69, 45.79], [-8.37, 5.45, 45.82], [-5.42, 1.84, 45.82], [1.51, 6.3, 44.21], [-0.92, 8.19, 44.21], [-5.35, 3.69, 44.21], [-8.43, 3.61, 44.21], [-7.47, 7.06, 44.21], [-2.72, 11.02, 44.21], [-2.21, 4.85, 44.21], [2.81, 9.63, 44.21], [-1.98, 6.68, 42.59], [2.57, 7.81, 42.59], [-5.4, 1.84, 42.59], [-8.38, 5.45, 42.6], [0.14, 2.66, 42.39], [-4.28, 7.4, 42.4], [-3.13, 1.04, 42.4], [-5.91, 10.67, 42.4], [-6.51, 8.34, 42.4], [-2.2, 3.27, 42.39], [-3.68, 9.74, 42.4], [-0.8, 0.44, 42.39], [0.86, 4.97, 42.21], [-0.27, 9.52, 42.2], [-5.1, 12.94, 42.21], [-5.09, 5.14, 42.2], [-0.65, 6.03, 40.59], [1.25, 8.46, 40.59], [-6.93, 5.19, 40.59], [-3.26, 12.89, 40.59], [-3.48, 4.22, 40.59], [-6.7, 13.85, 40.59], [-8.09, 8.33, 40.59], [-2.09, 9.75, 40.59], [-0.27, 9.52, 38.97], [0.86, 4.97, 38.97], [-5.09, 5.14, 38.97], [-5.1, 12.94, 38.97], [-3.14, 1.04, 38.78], [-5.91, 10.67, 38.77], [0.13, 2.67, 38.78], [-4.28, 7.4, 38.78], [-3.68, 9.74, 38.77], [-0.8, 0.44, 38.78], [-6.51, 8.33, 38.77], [-2.21, 3.27, 38.78], [2.57, 7.81, 38.58], [-1.98, 6.68, 38.58], [-8.38, 5.45, 38.58], [-5.4, 1.84, 38.58], [1.51, 6.3, 36.97], [-0.92, 8.19, 36.97], [-5.35, 3.69, 36.97], [-8.43, 3.61, 36.97], [-7.47, 7.06, 36.97], [-2.72, 11.02, 36.97], [-2.21, 4.85, 36.97], [2.81, 9.63, 36.97], [-1.98, 6.68, 35.35], [2.57, 7.81, 35.35], [-5.4, 1.84, 35.35], [-8.38, 5.45, 35.35], [0.14, 2.66, 35.15], [-4.28, 7.4, 35.16], [-3.13, 1.04, 35.15], [-5.91, 10.67, 35.16], [-6.51, 8.34, 35.16], [-2.2, 3.27, 35.15], [-3.68, 9.74, 35.16], [-0.8, 0.44, 35.15], [0.86, 4.97, 34.96], [-0.27, 9.52, 34.96], [-5.1, 12.94, 34.96], [-5.09, 5.14, 34.96], [-0.65, 6.03, 33.35], [1.25, 8.46, 33.35], [-6.93, 5.19, 33.35], [-3.26, 12.89, 33.35], [-3.48, 4.22, 33.35], [-6.7, 13.85, 33.35], [-8.09, 8.33, 33.35], [-2.09, 9.75, 33.34], [-0.26, 9.51, 31.74], [0.86, 5.0, 31.72], [-5.09, 5.14, 31.75], [-5.09, 12.95, 31.76], [0.47, 11.81, 31.51], [-5.9, 10.7, 31.48], [0.1, 2.7, 31.55], [-4.25, 7.39, 31.53], [-3.68, 9.73, 31.54], [-0.78, 0.45, 31.5], [-6.46, 8.36, 31.63], [-2.24, 3.28, 31.47], [2.58, 7.86, 31.28], [-1.98, 6.62, 31.28], [-8.41, 5.48, 31.44], [-5.4, 1.83, 31.36], [1.59, 6.28, 29.69], [-0.9, 8.18, 29.74], [-5.37, 3.72, 29.77], [-8.35, 3.64, 29.85], [-7.44, 7.08, 29.88], [-2.7, 10.98, 29.76], [-2.15, 4.82, 29.6], [2.81, 9.69, 29.62], [-1.84, 6.67, 28.02], [2.61, 7.81, 28.06], [-5.35, 1.83, 28.2], [-8.29, 5.49, 28.28], [0.25, 2.72, 27.9], [-4.19, 7.33, 28.01], [-3.0, 0.97, 27.96], [-5.82, 10.76, 28.26], [-6.38, 8.39, 28.2], [-2.12, 3.28, 27.68], [-3.62, 9.7, 27.87], [-0.65, 0.44, 27.7], [0.96, 5.03, 27.63], [0.05, 9.37, 27.83], [-5.14, 13.03, 27.89], [-4.97, 5.05, 27.72], [-6.93, 5.33, 26.34], [-3.33, 12.86, 26.35], [-7.74, 8.6, 26.3], [-1.65, 10.61, 26.66]], "largest_force_eV_per_A": 0.04}, "notes_on_the_results": {"warnings": ["Alone, the slab of PdSe has states deep in its gap, as a face that isn't fully reconstructed does. Its bare levels, the dipole and the work may therefore be far from a real surface's, and so may the line-up where the crystals hardly bond."]}, "run_times": ["structure search with the learned potential PET-MAD and D3 (328 atoms): 507 s on 16 vCPUs (Intel Xeon).", "r²SCAN+rVV10 potentials and edges of a bulk crystal in our DFT code, 2 runs (2 to 48 atoms): 7 to 15 s each on 16 vCPUs (AMD EPYC).", "HSE06 band edges of a bulk crystal in our DFT code (2 atoms): 4 s on 16 vCPUs (AMD EPYC).", "HSE06 band edges of a bulk crystal in our DFT code (48 atoms): 32 s on 60 vCPUs (AMD EPYC).", "r²SCAN+rVV10 relaxation of a slab in our DFT code, 3 runs (160 to 328 atoms): 200 to 4,592 s each on 16 vCPUs (AMD EPYC, Intel Xeon).", "r²SCAN+rVV10 single point of a slab in our DFT code, 3 runs (160 to 328 atoms): 45 to 755 s each on 16 vCPUs (AMD EPYC, Intel Xeon)."]}